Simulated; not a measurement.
{"series": "On bare β-Ga₂O₃(010), one Ga atom takes 3 Cl and then 2 of a neutral base", "what_changes": "the ligand", "about": "These values are gathered from the members' own records, and the series may have further members that aren't given here. A pair of members is compared in the methods that have both. The methods disagree on it if two put it in opposite orders, each by more than any stated margin, and it's otherwise too close to tell if one is within that margin. Signs are counted likewise. A percentage is null where the mean size is within the margin. Agreement between methods doesn't show that they're right.", "quantities": [{"quantity": "the energy to take up the last ligand, in eV", "methods_and_checks": ["A model of a step in thermal atomic layer etching. Materials and reagents are varied systematically, so this pair needn't be a known or workable etch. Each value is the energy of its equation's right side less the left, so a large positive one is a very unfavourable step. What isn't in square brackets is a gas. Each gas is the one written molecule, though some would condense or form dimers, as those of Al and Ga do strongly. Plane-wave PAW DFT, with no zero-point terms. Learned potentials proposed the structures, r²SCAN+rVV10 converged them, and any other method is a single point on those. RPBE has no dispersion term, so can put a state that dispersion binds, as it does a large adsorbed molecule, far too high. This sort of step hasn't been checked against measurements on surfaces. With two or more ligands on the atom, one search alone can miss a far lower form. "], "members": [{"member": "CH₃CN", "note": "[Ga with 3 Cl and 1 CH₃CN, 3 H] + CH₃CN → [Ga with 3 Cl and 2 CH₃CN, 3 H]. With 3 Cl and 1 CH₃CN, 1 of the surface's own O has changed site. That state's energy includes this, on which the methods can differ much. With 3 Cl and 1 CH₃CN, the Ga atom has moved 2.8 Å from its site, and is already partly removed. With 3 Cl and 2 CH₃CN, 1 of the surface's own O has changed site. That state's energy includes this, on which the methods can differ much. With 3 Cl and 2 CH₃CN, the Ga atom has moved 2.8 Å from its site, and is already partly removed. By a learned potential, the surface with 3 Cl and 1 CH₃CN on its Ga atom and 3 H on its O atoms is metastable by about 1.2 eV. The whole face can rebuild to a lower form.", "r²SCAN+rVV10": -0.67, "HSE06-D3(BJ)": -0.57, "rev-vdW-DF2": -0.49, "RPBE": 0.39, "ωB97M-V": -0.7}, {"member": "CO", "note": "[Ga with 3 Cl and 1 CO, 3 H] + CO → [Ga with 3 Cl and 2 CO, 3 H]. With 3 Cl and 1 CO, 2 of the surface's own O have changed site. That state's energy includes this, on which the methods can differ much. With 3 Cl and 1 CO, the Ga atom has moved 4.3 Å from its site, and is already partly removed. With 3 Cl and 1 CO, a ligand is mainly bonded to a neighbouring Ga atom. With 3 Cl and 2 CO, 1 of the surface's own O has changed site. That state's energy includes this, on which the methods can differ much. With 3 Cl and 2 CO, the Ga atom has moved 3.0 Å from its site, and is already partly removed. By a learned potential, the surface with 3 Cl and 2 CO on its Ga atom and 3 H on its O atoms is metastable by about 1.4 eV. The whole face can rebuild to a lower form.", "r²SCAN+rVV10": 0.09, "HSE06-D3(BJ)": 0.14, "rev-vdW-DF2": 0.1, "RPBE": 0.41, "ωB97M-V": 0.25}, {"member": "NH₃", "note": "[Ga with 3 Cl and 1 NH₃, 3 H] + NH₃ → [Ga with 3 Cl and 2 NH₃, 3 H]. With 3 Cl and 1 NH₃, 1 of the surface's own O has changed site. That state's energy includes this, on which the methods can differ much. With 3 Cl and 1 NH₃, the Ga atom has moved 2.5 Å from its site, and is already partly removed. With 3 Cl and 2 NH₃, 1 of the surface's own O has changed site. That state's energy includes this, on which the methods can differ much. With 3 Cl and 2 NH₃, the Ga atom has moved 2.7 Å from its site, and is already partly removed. By a learned potential, the surface with 3 Cl and 2 NH₃ on its Ga atom and 3 H on its O atoms is metastable by about 0.9 eV. The whole face can rebuild to a lower form.", "r²SCAN+rVV10": -1.06, "HSE06-D3(BJ)": -0.97, "rev-vdW-DF2": -0.91, "RPBE": -0.37, "ωB97M-V": -0.99}, {"member": "NMe₃", "note": "[Ga with 3 Cl and 1 NMe₃, 3 H] + NMe₃ → [Ga with 3 Cl and 2 NMe₃, 3 H]. With 3 Cl and 1 NMe₃, 2 of the surface's own O have changed site. That state's energy includes this, on which the methods can differ much. With 3 Cl and 1 NMe₃, the Ga atom has moved 4.3 Å from its site, and is already partly removed. With 3 Cl and 1 NMe₃, a ligand is mainly bonded to a neighbouring Ga atom. With 3 Cl and 2 NMe₃, 1 of the surface's own O has changed site. That state's energy includes this, on which the methods can differ much. With 3 Cl and 2 NMe₃, the Ga atom has moved 3.2 Å from its site, and is already partly removed. With 3 Cl and 2 NMe₃, a ligand is mainly bonded to a neighbouring Ga atom. NMe₃ is trimethylamine. By a learned potential, the surface with 3 Cl and 2 NMe₃ on its Ga atom and 3 H on its O atoms is metastable by about 1.4 eV. The whole face can rebuild to a lower form.", "r²SCAN+rVV10": -0.2, "HSE06-D3(BJ)": -0.17, "rev-vdW-DF2": -0.16, "RPBE": 1.18, "ωB97M-V": -0.29}, {"member": "N₂H₄", "note": "[Ga with 3 Cl and 1 N₂H₄, 3 H] + N₂H₄ → [Ga with 3 Cl and 2 N₂H₄, 3 H]. With 3 Cl and 1 N₂H₄, 1 of the surface's own O has changed site. That state's energy includes this, on which the methods can differ much. With 3 Cl and 1 N₂H₄, the Ga atom has moved 4.1 Å from its site, and is already partly removed. With 3 Cl and 2 N₂H₄, 1 of the surface's own O has changed site. That state's energy includes this, on which the methods can differ much. With 3 Cl and 2 N₂H₄, the Ga atom has moved 2.4 Å from its site, and is already partly removed. By a learned potential, the surface with 3 Cl and 1 N₂H₄ on its Ga atom and 3 H on its O atoms is metastable by about 0.5 eV. The whole face can rebuild to a lower form.", "r²SCAN+rVV10": -1.57, "HSE06-D3(BJ)": -1.41, "rev-vdW-DF2": -1.38, "RPBE": -0.18, "ωB97M-V": -1.52}, {"member": "PEt₃", "note": "[Ga with 3 Cl and 1 PEt₃, 3 H] + PEt₃ → [Ga with 3 Cl and 2 PEt₃, 3 H]. With 3 Cl and 1 PEt₃, 2 of the surface's own O have changed site. That state's energy includes this, on which the methods can differ much. With 3 Cl and 1 PEt₃, the Ga atom has moved 4.2 Å from its site, and is already partly removed. With 3 Cl and 1 PEt₃, a ligand is mainly bonded to a neighbouring Ga atom. With 3 Cl and 2 PEt₃, 1 of the surface's own O has changed site. That state's energy includes this, on which the methods can differ much. With 3 Cl and 2 PEt₃, the Ga atom has moved 3.4 Å from its site, and is already partly removed. PEt₃ is triethylphosphine. By a learned potential, the surface with 3 Cl and 2 PEt₃ on its Ga atom and 3 H on its O atoms is metastable by about 2.1 eV. The whole face can rebuild to a lower form. Its own record lists a doubt.", "r²SCAN+rVV10": -0.47, "HSE06-D3(BJ)": -0.61, "rev-vdW-DF2": -0.36, "ωB97M-V": -0.51}, {"member": "PMe₃", "note": "[Ga with 3 Cl and 1 PMe₃, 3 H] + PMe₃ → [Ga with 3 Cl and 2 PMe₃, 3 H]. With 3 Cl and 1 PMe₃, 2 of the surface's own O have changed site. That state's energy includes this, on which the methods can differ much. With 3 Cl and 1 PMe₃, the Ga atom has moved 4.2 Å from its site, and is already partly removed. With 3 Cl and 1 PMe₃, a ligand is mainly bonded to a neighbouring Ga atom. With 3 Cl and 2 PMe₃, 1 of the surface's own O has changed site. That state's energy includes this, on which the methods can differ much. With 3 Cl and 2 PMe₃, the Ga atom has moved 3.3 Å from its site, and is already partly removed. PMe₃ is trimethylphosphine. By a learned potential, the surface with 3 Cl and 2 PMe₃ on its Ga atom and 3 H on its O atoms is metastable by about 1.4 eV. The whole face can rebuild to a lower form.", "r²SCAN+rVV10": -0.65, "HSE06-D3(BJ)": -0.81, "rev-vdW-DF2": -0.55, "RPBE": 0.86, "ωB97M-V": -0.63}, {"member": "THF", "note": "One of its states wasn't found as a sound minimum, though it may have one."}, {"member": "py", "note": "[Ga with 3 Cl and 1 py, 3 H] + pyridine → [Ga with 3 Cl and 2 py, 3 H]. With 3 Cl and 1 py, 2 of the surface's own O have changed site. That state's energy includes this, on which the methods can differ much. With 3 Cl and 1 py, the Ga atom has moved 4.3 Å from its site, and is already partly removed. With 3 Cl and 1 py, a ligand is mainly bonded to a neighbouring Ga atom. With 3 Cl and 2 py, 1 of the surface's own O has changed site. That state's energy includes this, on which the methods can differ much. With 3 Cl and 2 py, the Ga atom has moved 3.2 Å from its site, and is already partly removed. py is pyridine. By a learned potential, the surface with 3 Cl and 2 py on its Ga atom and 3 H on its O atoms is metastable by about 1.1 eV. The whole face can rebuild to a lower form. Its own record lists a doubt.", "r²SCAN+rVV10": -0.57, "HSE06-D3(BJ)": -0.59, "rev-vdW-DF2": -0.45, "RPBE": 1.08, "ωB97M-V": -0.61}]}, {"quantity": "the energy for the atom to leave with its ligands, in eV", "methods_and_checks": ["A model of a step in thermal atomic layer etching. Materials and reagents are varied systematically, so this pair needn't be a known or workable etch. Each value is the energy of its equation's right side less the left, so a large positive one is a very unfavourable step. What isn't in square brackets is a gas. Each gas is the one written molecule, though some would condense or form dimers, as those of Al and Ga do strongly. Plane-wave PAW DFT, with no zero-point terms. Learned potentials proposed the structures, r²SCAN+rVV10 converged them, and any other method is a single point on those. RPBE has no dispersion term, so can put a state that dispersion binds, as it does a large adsorbed molecule, far too high. This sort of step hasn't been checked against measurements on surfaces. With two or more ligands on the atom, one search alone can miss a far lower form. "], "members": [{"member": "CH₃CN", "note": "[Ga with 3 Cl and 2 CH₃CN, 3 H] → [vacancy, 3 H] + GaCl₃(CH₃CN)₂. With 3 Cl and 2 CH₃CN, 1 of the surface's own O has changed site. That state's energy includes this, on which the methods can differ much. With 3 Cl and 2 CH₃CN, the Ga atom has moved 2.8 Å from its site, and is already partly removed. Around the vacancy, 1 of the surface's own O has changed site. That state's energy includes this, on which the methods can differ much. By a learned potential, the surface with 3 Cl and 2 CH₃CN on its Ga atom and 3 H on its O atoms is metastable by about 1.1 eV. The whole face can rebuild to a lower form.", "r²SCAN+rVV10": 3.52, "HSE06-D3(BJ)": 3.52, "rev-vdW-DF2": 2.92, "RPBE": 0.75, "ωB97M-V": 3.48}, {"member": "CO", "note": "[Ga with 3 Cl and 2 CO, 3 H] → [vacancy, 3 H] + GaCl₃(CO)₂. With 3 Cl and 2 CO, 1 of the surface's own O has changed site. That state's energy includes this, on which the methods can differ much. With 3 Cl and 2 CO, the Ga atom has moved 3.0 Å from its site, and is already partly removed. Around the vacancy, 1 of the surface's own O has changed site. That state's energy includes this, on which the methods can differ much. By a learned potential, the surface with 3 Cl and 2 CO on its Ga atom and 3 H on its O atoms is metastable by about 1.4 eV. The whole face can rebuild to a lower form.", "r²SCAN+rVV10": 2.95, "HSE06-D3(BJ)": 2.91, "rev-vdW-DF2": 2.42, "RPBE": 0.71, "ωB97M-V": 2.75}, {"member": "NH₃", "note": "[Ga with 3 Cl and 2 NH₃, 3 H] → [vacancy, 3 H] + GaCl₃(NH₃)₂. With 3 Cl and 2 NH₃, 1 of the surface's own O has changed site. That state's energy includes this, on which the methods can differ much. With 3 Cl and 2 NH₃, the Ga atom has moved 2.7 Å from its site, and is already partly removed. Around the vacancy, 1 of the surface's own O has changed site. That state's energy includes this, on which the methods can differ much. By a learned potential, the surface with 3 Cl and 2 NH₃ on its Ga atom and 3 H on its O atoms is metastable by about 0.9 eV. The whole face can rebuild to a lower form.", "r²SCAN+rVV10": 3.46, "HSE06-D3(BJ)": 3.51, "rev-vdW-DF2": 2.97, "RPBE": 1.24, "ωB97M-V": 3.37}, {"member": "NMe₃", "note": "[Ga with 3 Cl and 2 NMe₃, 3 H] → [vacancy, 3 H] + GaCl₃(NMe₃)₂. With 3 Cl and 2 NMe₃, 1 of the surface's own O has changed site. That state's energy includes this, on which the methods can differ much. With 3 Cl and 2 NMe₃, the Ga atom has moved 3.2 Å from its site, and is already partly removed. With 3 Cl and 2 NMe₃, a ligand is mainly bonded to a neighbouring Ga atom. Around the vacancy, 1 of the surface's own O has changed site. That state's energy includes this, on which the methods can differ much. By a learned potential, the surface with 3 Cl and 2 NMe₃ on its Ga atom and 3 H on its O atoms is metastable by about 1.4 eV. The whole face can rebuild to a lower form.", "r²SCAN+rVV10": 2.45, "HSE06-D3(BJ)": 2.49, "rev-vdW-DF2": 1.95, "RPBE": -0.52, "ωB97M-V": 2.49}, {"member": "N₂H₄", "note": "[Ga with 3 Cl and 2 N₂H₄, 3 H] → [vacancy, 3 H] + GaCl₃(N₂H₄)₂. With 3 Cl and 2 N₂H₄, 1 of the surface's own O has changed site. That state's energy includes this, on which the methods can differ much. With 3 Cl and 2 N₂H₄, the Ga atom has moved 2.4 Å from its site, and is already partly removed. Around the vacancy, 1 of the surface's own O has changed site. That state's energy includes this, on which the methods can differ much. By a learned potential, the surface with 3 Cl and 2 N₂H₄ on its Ga atom and 3 H on its O atoms is metastable by about 0.5 eV. The whole face can rebuild to a lower form.", "r²SCAN+rVV10": 4.5, "HSE06-D3(BJ)": 4.45, "rev-vdW-DF2": 3.83, "RPBE": 1.12, "ωB97M-V": 4.43}, {"member": "PEt₃", "note": "[Ga with 3 Cl and 2 PEt₃, 3 H] → [vacancy, 3 H] + GaCl₃(PEt₃)₂. With 3 Cl and 2 PEt₃, 1 of the surface's own O has changed site. That state's energy includes this, on which the methods can differ much. With 3 Cl and 2 PEt₃, the Ga atom has moved 3.4 Å from its site, and is already partly removed. Around the vacancy, 1 of the surface's own O has changed site. That state's energy includes this, on which the methods can differ much. By a learned potential, the surface with 3 Cl and 2 PEt₃ on its Ga atom and 3 H on its O atoms is metastable by about 2.1 eV. The whole face can rebuild to a lower form. Its own record lists a doubt.", "r²SCAN+rVV10": 3.07, "HSE06-D3(BJ)": 3.22, "rev-vdW-DF2": 2.48, "ωB97M-V": 3.16}, {"member": "PMe₃", "note": "[Ga with 3 Cl and 2 PMe₃, 3 H] → [vacancy, 3 H] + GaCl₃(PMe₃)₂. With 3 Cl and 2 PMe₃, 1 of the surface's own O has changed site. That state's energy includes this, on which the methods can differ much. With 3 Cl and 2 PMe₃, the Ga atom has moved 3.3 Å from its site, and is already partly removed. Around the vacancy, 1 of the surface's own O has changed site. That state's energy includes this, on which the methods can differ much. By a learned potential, the surface with 3 Cl and 2 PMe₃ on its Ga atom and 3 H on its O atoms is metastable by about 1.4 eV. The whole face can rebuild to a lower form.", "r²SCAN+rVV10": 3.12, "HSE06-D3(BJ)": 3.29, "rev-vdW-DF2": 2.56, "RPBE": -0.17, "ωB97M-V": 3.17}, {"member": "THF", "note": "One of its states wasn't found as a sound minimum, though it may have one."}, {"member": "py", "note": "[Ga with 3 Cl and 2 py, 3 H] → [vacancy, 3 H] + GaCl₃(py)₂. With 3 Cl and 2 py, 1 of the surface's own O has changed site. That state's energy includes this, on which the methods can differ much. With 3 Cl and 2 py, the Ga atom has moved 3.2 Å from its site, and is already partly removed. Around the vacancy, 1 of the surface's own O has changed site. That state's energy includes this, on which the methods can differ much. By a learned potential, the surface with 3 Cl and 2 py on its Ga atom and 3 H on its O atoms is metastable by about 1.1 eV. The whole face can rebuild to a lower form. Its own record lists a doubt.", "r²SCAN+rVV10": 3.12, "HSE06-D3(BJ)": 3.18, "rev-vdW-DF2": 2.5, "RPBE": -0.29, "ωB97M-V": 3.15}]}, {"quantity": "the energy of the whole removal from this site, in eV", "methods_and_checks": ["A model of a step in thermal atomic layer etching. Materials and reagents are varied systematically, so this pair needn't be a known or workable etch. Each value is the energy of its equation's right side less the left, so a large positive one is a very unfavourable step. What isn't in square brackets is a gas. Each gas is the one written molecule, though some would condense or form dimers, as those of Al and Ga do strongly. Plane-wave PAW DFT, with no zero-point terms. Learned potentials proposed the structures, r²SCAN+rVV10 converged them, and any other method is a single point on those. RPBE has no dispersion term, so can put a state that dispersion binds, as it does a large adsorbed molecule, far too high. This sort of step hasn't been checked against measurements on surfaces. With two or more ligands on the atom, one search alone can miss a far lower form. "], "members": [{"member": "CH₃CN", "note": "[surface] + 3 HCl + 2 CH₃CN → [vacancy, 3 H] + GaCl₃(CH₃CN)₂. Around the vacancy, 1 of the surface's own O has changed site. That state's energy includes this, on which the methods can differ much. The whole face can rebuild to a lower form.", "r²SCAN+rVV10": -5.13, "HSE06-D3(BJ)": -5.12, "rev-vdW-DF2": -4.71, "RPBE": -4.47, "ωB97M-V": -5.03}, {"member": "CO", "note": "[surface] + 3 HCl + 2 CO → [vacancy, 3 H] + GaCl₃(CO)₂. Around the vacancy, 1 of the surface's own O has changed site. That state's energy includes this, on which the methods can differ much. The whole face can rebuild to a lower form.", "r²SCAN+rVV10": -4.53, "HSE06-D3(BJ)": -4.53, "rev-vdW-DF2": -4.17, "RPBE": -4.07, "ωB97M-V": -4.35}, {"member": "NH₃", "note": "[surface] + 3 HCl + 2 NH₃ → [vacancy, 3 H] + GaCl₃(NH₃)₂. Around the vacancy, 1 of the surface's own O has changed site. That state's energy includes this, on which the methods can differ much. The whole face can rebuild to a lower form.", "r²SCAN+rVV10": -6.13, "HSE06-D3(BJ)": -6.07, "rev-vdW-DF2": -5.64, "RPBE": -5.34, "ωB97M-V": -6.0}, {"member": "NMe₃", "note": "[surface] + 3 HCl + 2 NMe₃ → [vacancy, 3 H] + GaCl₃(NMe₃)₂. Around the vacancy, 1 of the surface's own O has changed site. That state's energy includes this, on which the methods can differ much. The whole face can rebuild to a lower form.", "r²SCAN+rVV10": -6.38, "HSE06-D3(BJ)": -6.26, "rev-vdW-DF2": -5.88, "RPBE": -4.94, "ωB97M-V": -6.33}, {"member": "N₂H₄", "note": "[surface] + 3 HCl + 2 N₂H₄ → [vacancy, 3 H] + GaCl₃(N₂H₄)₂. Around the vacancy, 1 of the surface's own O has changed site. That state's energy includes this, on which the methods can differ much. The whole face can rebuild to a lower form.", "r²SCAN+rVV10": -6.48, "HSE06-D3(BJ)": -6.31, "rev-vdW-DF2": -5.94, "RPBE": -5.45, "ωB97M-V": -6.25}, {"member": "PEt₃", "note": "[surface] + 3 HCl + 2 PEt₃ → [vacancy, 3 H] + GaCl₃(PEt₃)₂. Around the vacancy, 1 of the surface's own O has changed site. That state's energy includes this, on which the methods can differ much. The whole face can rebuild to a lower form. Its own record lists a doubt.", "r²SCAN+rVV10": -6.38, "HSE06-D3(BJ)": -6.46, "rev-vdW-DF2": -5.89, "RPBE": -5.0, "ωB97M-V": -6.18}, {"member": "PMe₃", "note": "[surface] + 3 HCl + 2 PMe₃ → [vacancy, 3 H] + GaCl₃(PMe₃)₂. Around the vacancy, 1 of the surface's own O has changed site. That state's energy includes this, on which the methods can differ much. The whole face can rebuild to a lower form.", "r²SCAN+rVV10": -6.37, "HSE06-D3(BJ)": -6.43, "rev-vdW-DF2": -5.87, "RPBE": -5.26, "ωB97M-V": -6.11}, {"member": "THF", "note": "[surface] + 3 HCl + 2 THF → [vacancy, 3 H] + GaCl₃(THF)₂. Around the vacancy, 1 of the surface's own O has changed site. That state's energy includes this, on which the methods can differ much. The whole face can rebuild to a lower form.", "r²SCAN+rVV10": -5.76, "HSE06-D3(BJ)": -5.61, "rev-vdW-DF2": -5.25, "RPBE": -4.5, "ωB97M-V": -5.72}, {"member": "py", "note": "[surface] + 3 HCl + 2 pyridine → [vacancy, 3 H] + GaCl₃(py)₂. Around the vacancy, 1 of the surface's own O has changed site. That state's energy includes this, on which the methods can differ much. The whole face can rebuild to a lower form. Its own record lists a doubt.", "r²SCAN+rVV10": -6.09, "HSE06-D3(BJ)": -6.05, "rev-vdW-DF2": -5.64, "RPBE": -5.03, "ωB97M-V": -5.99}], "agreement": {"margin": 0.03, "all methods but RPBE": {"on_each_member's_sign": {"agree": 9, "disagree": 0}, "on_each_pair's_order": {"agree": 29, "disagree": 5, "too_close_to_tell": 2}}, "all methods": {"on_each_member's_sign": {"agree": 9, "disagree": 0}, "on_each_pair's_order": {"agree": 23, "disagree": 10, "too_close_to_tell": 3}}, "HSE06-D3(BJ) against r²SCAN+rVV10": {"on_each_member's_sign": {"agree": 9, "disagree": 0}, "on_each_pair's_order": {"agree": 30, "disagree": 2, "too_close_to_tell": 4}, "mean_difference": 0.0456, "mean_absolute_difference_as_percent_of_the_mean_size": 1.3, "mean_absolute_difference_in_changes_between_members_as_percent_of_their_mean_size": 14.7}, "rev-vdW-DF2 against r²SCAN+rVV10": {"on_each_member's_sign": {"agree": 9, "disagree": 0}, "on_each_pair's_order": {"agree": 32, "disagree": 0, "too_close_to_tell": 4}, "mean_difference": 0.473, "mean_absolute_difference_as_percent_of_the_mean_size": 8.0, "mean_absolute_difference_in_changes_between_members_as_percent_of_their_mean_size": 8.4}, "ωB97M-V against r²SCAN+rVV10": {"on_each_member's_sign": {"agree": 9, "disagree": 0}, "on_each_pair's_order": {"agree": 31, "disagree": 1, "too_close_to_tell": 4}, "mean_difference": 0.143, "mean_absolute_difference_as_percent_of_the_mean_size": 2.4, "mean_absolute_difference_in_changes_between_members_as_percent_of_their_mean_size": 13.0}, "RPBE against r²SCAN+rVV10": {"on_each_member's_sign": {"agree": 9, "disagree": 0}, "on_each_pair's_order": {"agree": 27, "disagree": 4, "too_close_to_tell": 5}, "mean_difference": 1.02, "mean_absolute_difference_as_percent_of_the_mean_size": 17.3, "mean_absolute_difference_in_changes_between_members_as_percent_of_their_mean_size": 54.3}}}, {"quantity": "the energy of the whole removal from the bulk crystal, in eV", "methods_and_checks": ["A model of a step in thermal atomic layer etching. Materials and reagents are varied systematically, so this pair needn't be a known or workable etch. Each value is the energy of its equation's right side less the left, so a large positive one is a very unfavourable step. What isn't in square brackets is a gas. Each gas is the one written molecule, though some would condense or form dimers, as those of Al and Ga do strongly. Plane-wave PAW DFT, with no zero-point terms. Learned potentials proposed the structures, r²SCAN+rVV10 converged them, and any other method is a single point on those. RPBE has no dispersion term, so can put a state that dispersion binds, as it does a large adsorbed molecule, far too high. This sort of step hasn't been checked against measurements on surfaces. With two or more ligands on the atom, one search alone can miss a far lower form. "], "members": [{"member": "CH₃CN", "note": "[Ga's share of the crystal] + 3 HCl + 2 CH₃CN → GaCl₃(CH₃CN)₂ + 1.5 H₂O.", "r²SCAN+rVV10": -1.15, "HSE06-D3(BJ)": -1.24, "rev-vdW-DF2": -1.18, "RPBE": -1.55, "ωB97M-V": -1.1}, {"member": "CO", "note": "[Ga's share of the crystal] + 3 HCl + 2 CO → GaCl₃(CO)₂ + 1.5 H₂O.", "r²SCAN+rVV10": -0.55, "HSE06-D3(BJ)": -0.65, "rev-vdW-DF2": -0.65, "RPBE": -1.15, "ωB97M-V": -0.42}, {"member": "NH₃", "note": "[Ga's share of the crystal] + 3 HCl + 2 NH₃ → GaCl₃(NH₃)₂ + 1.5 H₂O.", "r²SCAN+rVV10": -2.15, "HSE06-D3(BJ)": -2.2, "rev-vdW-DF2": -2.11, "RPBE": -2.42, "ωB97M-V": -2.06}, {"member": "NMe₃", "note": "[Ga's share of the crystal] + 3 HCl + 2 NMe₃ → GaCl₃(NMe₃)₂ + 1.5 H₂O.", "r²SCAN+rVV10": -2.4, "HSE06-D3(BJ)": -2.38, "rev-vdW-DF2": -2.36, "RPBE": -2.02, "ωB97M-V": -2.39}, {"member": "N₂H₄", "note": "[Ga's share of the crystal] + 3 HCl + 2 N₂H₄ → GaCl₃(N₂H₄)₂ + 1.5 H₂O.", "r²SCAN+rVV10": -2.5, "HSE06-D3(BJ)": -2.44, "rev-vdW-DF2": -2.42, "RPBE": -2.53, "ωB97M-V": -2.31}, {"member": "PEt₃", "note": "[Ga's share of the crystal] + 3 HCl + 2 PEt₃ → GaCl₃(PEt₃)₂ + 1.5 H₂O. Its own record lists a doubt.", "r²SCAN+rVV10": -2.4, "HSE06-D3(BJ)": -2.58, "rev-vdW-DF2": -2.37, "RPBE": -2.08, "ωB97M-V": -2.24}, {"member": "PMe₃", "note": "[Ga's share of the crystal] + 3 HCl + 2 PMe₃ → GaCl₃(PMe₃)₂ + 1.5 H₂O.", "r²SCAN+rVV10": -2.39, "HSE06-D3(BJ)": -2.56, "rev-vdW-DF2": -2.35, "RPBE": -2.33, "ωB97M-V": -2.18}, {"member": "THF", "note": "[Ga's share of the crystal] + 3 HCl + 2 THF → GaCl₃(THF)₂ + 1.5 H₂O.", "r²SCAN+rVV10": -1.78, "HSE06-D3(BJ)": -1.73, "rev-vdW-DF2": -1.72, "RPBE": -1.58, "ωB97M-V": -1.78}, {"member": "py", "note": "[Ga's share of the crystal] + 3 HCl + 2 pyridine → GaCl₃(py)₂ + 1.5 H₂O. Its own record lists a doubt.", "r²SCAN+rVV10": -2.11, "HSE06-D3(BJ)": -2.17, "rev-vdW-DF2": -2.11, "RPBE": -2.11, "ωB97M-V": -2.06}], "agreement": {"margin": 0.03, "all methods but RPBE": {"on_each_member's_sign": {"agree": 9, "disagree": 0}, "on_each_pair's_order": {"agree": 29, "disagree": 5, "too_close_to_tell": 2}}, "all methods": {"on_each_member's_sign": {"agree": 9, "disagree": 0}, "on_each_pair's_order": {"agree": 23, "disagree": 10, "too_close_to_tell": 3}}, "HSE06-D3(BJ) against r²SCAN+rVV10": {"on_each_member's_sign": {"agree": 9, "disagree": 0}, "on_each_pair's_order": {"agree": 30, "disagree": 2, "too_close_to_tell": 4}, "mean_difference": -0.0578, "mean_absolute_difference_as_percent_of_the_mean_size": 4.5, "mean_absolute_difference_in_changes_between_members_as_percent_of_their_mean_size": 14.5}, "rev-vdW-DF2 against r²SCAN+rVV10": {"on_each_member's_sign": {"agree": 9, "disagree": 0}, "on_each_pair's_order": {"agree": 32, "disagree": 0, "too_close_to_tell": 4}, "mean_difference": 0.0178, "mean_absolute_difference_as_percent_of_the_mean_size": 2.4, "mean_absolute_difference_in_changes_between_members_as_percent_of_their_mean_size": 8.3}, "ωB97M-V against r²SCAN+rVV10": {"on_each_member's_sign": {"agree": 9, "disagree": 0}, "on_each_pair's_order": {"agree": 31, "disagree": 1, "too_close_to_tell": 4}, "mean_difference": 0.0989, "mean_absolute_difference_as_percent_of_the_mean_size": 5.1, "mean_absolute_difference_in_changes_between_members_as_percent_of_their_mean_size": 12.9}, "RPBE against r²SCAN+rVV10": {"on_each_member's_sign": {"agree": 9, "disagree": 0}, "on_each_pair's_order": {"agree": 27, "disagree": 4, "too_close_to_tell": 5}, "mean_difference": -0.0378, "mean_absolute_difference_as_percent_of_the_mean_size": 13.0, "mean_absolute_difference_in_changes_between_members_as_percent_of_their_mean_size": 54.4}}}]}